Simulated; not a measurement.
{"title": "Diffusion of W through orthorhombic MoN, as an interstitial", "series": ["Guests in orthorhombic MoN, between the sites", "W in conducting nitrides, between the sites"], "method": "Plane-wave PAW DFT in our DFT code, in a neutral periodic cell of the ideal crystal, of fixed size, at 0 K, with no zero-point energy or spin–orbit coupling. The learned potential PET-OMat-S 1.0 proposed starting structures, and gives none of the values. r²SCAN relaxed them with quicker settings: a 2×2×2 k-mesh, a smearing of 0.2 eV, coarser grids, larger cores for a host's late metals, and plane waves that fade out around 390 eV. r²SCAN's energies are single points at those structures, on a 7×7×6 mesh (interpolated from a coarser one) with that cutoff at 510 eV and a search for lower electronic and magnetic states, and are extrapolated from a smearing of 0.1 eV to none. PBEsol, RPBE and optB86b-vdW gave single points on the coarse mesh, with spin only where r²SCAN has moments and with those structures stretched to each one's own lattice, and take r²SCAN's correction for the mesh. HSE06 did likewise at r²SCAN's lattice, for r²SCAN's lowest form and highest saddle alone, though a hybrid on so coarse a mesh is unreliable in a conductor. As a second code, VASP repeated r²SCAN's single points on the coarse mesh, at 600 eV and with its own PAW datasets, and takes the same correction. It's left out where its run seems to have lost the guest's moment, or didn't converge.", "search": "The potential found 23 forms and tried 88 paths between them. r²SCAN then made 31 relaxations, screened the saddles that could matter by single points, and made 29 climbing-image elastic bands, from bent starts. No saddle's vibrations were calculated. The search lets the guest push out a host atom that stays near, but adds no other defect to the ideal crystal. This is diffusion through the perfect lattice, while in a real film grain boundaries are often much faster.", "definitions": "The migration barrier is the highest saddle of the lowest path found on which the guest can travel without end, over the defect's lowest form. The highest saddle over the guest's own element is the solution energy plus the barrier. The guest comes from body-centred cubic W. A relaxation volume is by how much the defect would swell the crystal at a fixed shape (which the bulk modulus also assumes), and directions are on the conventional cell's three axes.", "known_errors": "Interstitials' barriers in compounds haven't been checked against measurements. In tests, a final mesh 1.6 times as dense moved 9 barriers by 0.01 eV on average (0.4% of their size, and 0.03 eV at most), and 21 vacancies' formation energies by 0.03 eV on average (1.4% of their size, and 0.13 eV at most). Cells of twice the size moved 14 barriers by 0.09 eV on average (3.0% of their size, and 0.39 eV at most), and 12 vacancies' formation energies by 0.07 eV on average (2.3% of their size, and 0.29 eV at most). VASP in our DFT code's place moved 7 barriers by 0.01 eV on average (0.3% of their size, and 0.02 eV at most), and 4 vacancies' formation energies by 0.01 eV on average (0.3% of their size, and 0.02 eV at most). The search can miss a lower path or form. Of 53 routes that a test searched again, twice as hard and with other potentials, 4 ended with a saddle or a resting form over 0.1 eV lower, and 2 with one that much higher, by up to 23% of the barrier. ", "doubts": ["Some of these results are doubtful; see the notes after them."], "host": {"name": "orthorhombic MoN", "structure": "MnP type, a distortion of the NiAs stacking, as a model of the hexagonal δ phase, which is unstable at 0 K in r²SCAN", "space_group": "Pnma (62)", "r²SCAN lattice constants, Å": [5.619, 2.854, 5.016], "r²SCAN bulk modulus, GPa": 355, "supercell": "96 sites, at least 10.24 Å from their images", "formation energy, eV per atom": {"r²SCAN": -0.51, "PBEsol": -0.61, "RPBE": -0.22, "optB86b-vdW": -0.59, "r²SCAN in VASP": -0.52}, "r²SCAN mean Bader charges, e": {"Mo": 1.48, "N": -1.48}, "r²SCAN chemical potentials, in eV from the pure elements'": {"Mo-rich": {"Mo": 0.0, "N": -1.03}, "N-rich": {"Mo": -1.03, "N": 0.0}}}, "values": {"migration barrier, eV": {"r²SCAN": 2.43, "PBEsol": 2.56, "RPBE": 2.38, "optB86b-vdW": 2.45, "HSE06": 2.62, "r²SCAN in VASP": 2.43}, "solution energy, eV": {"r²SCAN": 8.81, "PBEsol": 8.85, "RPBE": 8.21, "optB86b-vdW": 8.61, "r²SCAN in VASP": 8.84}, "highest saddle over the guest's own element, eV": {"r²SCAN": 11.23, "PBEsol": 11.41, "RPBE": 10.59, "optB86b-vdW": 11.06, "r²SCAN in VASP": 11.28}, "directions": "That barrier is for travel along [0 1 0] or any equivalent.", "migration barrier in all three dimensions, eV": {"r²SCAN": 2.72, "PBEsol": 2.71, "RPBE": 2.44, "optB86b-vdW": 2.62, "r²SCAN in VASP": 2.72}, "with the guest never resting on a host atom's site": {"lowest such form over the lowest of all, eV": {"r²SCAN": 0.24, "PBEsol": 0.33, "RPBE": 0.28, "optB86b-vdW": 0.29, "r²SCAN in VASP": 0.24}, "migration barrier from that form, eV": {"r²SCAN": 2.76, "PBEsol": 2.67, "RPBE": 2.46, "optB86b-vdW": 2.59, "r²SCAN in VASP": 2.77}}, "agreement": "r²SCAN, PBEsol, RPBE and optB86b-vdW put the migration barrier from 2.38 to 2.56 eV, a spread of 7% of r²SCAN's value."}, "rates": {"about": "Each is log₁₀ of a rate in s⁻¹, as ν exp(−E/kT) with that functional's energy. ν is 4.8 THz, the frequency in a sine-shaped well of the limiting hop's r²SCAN height, length and mass. That leaves out the entropy and the number of equivalent hops, which can add two or more decades, and an error of 0.1 eV is 0.75 decades at 400 °C.", "one interstitial's passages over the highest saddle": {"100 °C": {"r²SCAN": -20.1, "PBEsol": -21.9, "RPBE": -19.4, "optB86b-vdW": -20.5}, "400 °C": {"r²SCAN": -5.5, "PBEsol": -6.5, "RPBE": -5.1, "optB86b-vdW": -5.7}, "800 °C": {"r²SCAN": 1.3, "PBEsol": 0.7, "RPBE": 1.5, "optB86b-vdW": 1.2}}}, "the lowest form, in r²SCAN": {"form": "The guest is on a site of Mo, 0.04 Å from its centre. An atom of Mo (2.7 Å from the guest) lies off the sites, 1.91 Å from an atom of N.", "guest's nearest atoms' distances, Å": {"N": [2.11, 2.12, 2.13, 2.14, 2.25, 2.28], "Mo": [2.67]}, "guest's Bader charge, e": 1.7, "guest's Bader volume, Å³": 11.0, "guest's moment, μB": 0.0, "relaxation volume, Å³": 23.7, "atoms around the guest (x y z from it, Å)": "N -1.44 -0.05 -1.54; N -1.23 -1.43 0.97; N -1.31 1.37 0.96; N 1.47 -1.51 -0.38; N 1.54 1.51 -0.64; N 1.35 0.01 1.84; Mo 1.91 -0.22 -1.86; Mo -2.78 -0.08 0.23; Mo -0.02 1.55 -2.32; Mo 0.02 2.82 0.05; Mo 2.91 0.02 0.47; Mo -0.05 -1.66 -2.44; Mo 0.01 -2.98 0.06; Mo 0.01 1.36 2.75; Mo 0.00 -1.40 2.79"}, "the highest saddle, in r²SCAN": {"on a hop in which": "an atom of Mo moves 1.67 Å and an atom of Mo moves 1.56 Å", "guest's nearest atoms' distances, Å": {"N": [2.07, 2.14, 2.14, 2.17, 2.23, 2.34], "Mo": [2.68]}, "guest's Bader charge, e": 1.69, "guest's Bader volume, Å³": 11.1, "guest's moment, μB": 0.0, "relaxation volume, Å³": 25.2, "atoms around the guest (x y z from it, Å)": "N -1.37 1.26 0.90; N 1.49 1.31 -0.81; N 1.30 -0.13 1.70; N -1.54 -0.07 -1.53; N -1.29 -1.56 0.94; N 1.62 -1.57 -0.63; Mo -0.03 2.68 -0.05; Mo -0.20 -2.25 -1.48; Mo -0.03 1.43 -2.32; Mo 2.80 -0.07 0.21; Mo -2.84 -0.21 0.20; Mo -0.05 1.19 2.69; Mo -0.02 -1.53 2.70; Mo -0.22 -0.96 -3.13; Mo 0.10 -3.27 0.51; N 1.27 2.70 1.76"}, "path": {"about": "Energies here are r²SCAN's with the quicker settings, over form A, which is the lowest with the final ones. These hops can be repeated without end, and each round advances the guest by 2.85 Å along [0 1 0] on average.", "forms": {"A": {"energy, eV": 0.0, "form": "The guest is on a site of Mo, 0.04 Å from its centre. An atom of Mo (2.7 Å from the guest) lies off the sites, 1.91 Å from an atom of N."}, "B": {"energy, eV": 0.23, "form": "The guest lies off the sites, 1.49 Å from the nearest."}, "C": {"energy, eV": 0.38, "form": "The guest lies off the sites, 1.66 Å from the nearest."}, "D": {"energy, eV": 0.43, "form": "The guest is on a site of Mo, 0.51 Å from its centre. Empty or shared site: Mo (3.1 Å from the guest). An atom of Mo (2.5 Å from the guest) lies off the sites, 1.95 Å from an atom of N. An atom of Mo (3.9 Å from the guest) lies off the sites, 1.96 Å from an atom of N."}, "E": {"energy, eV": 0.04, "form": "The guest is on a site of Mo, 0.1 Å from its centre. An atom of Mo (3.0 Å from the guest) lies off the sites, 1.91 Å from an atom of N."}}, "hops": [{"from": "A", "to": "B", "in which": "an atom of Mo moves 2.44 Å and the guest moves 2.31 Å", "top, eV": 1.08}, {"from": "B", "to": "C", "in which": "the guest moves 0.51 Å", "top, eV": 0.38}, {"from": "C", "to": "B", "in which": "the guest moves 0.51 Å", "top, eV": 0.38}, {"from": "B", "to": "D", "in which": "an atom of Mo moves 1.29 Å and the guest moves 1.21 Å", "top, eV": 0.86}, {"from": "D", "to": "E", "in which": "an atom of Mo moves 1.67 Å and an atom of Mo moves 1.56 Å", "top, eV": 2.4}, {"from": "E", "to": "E", "in which": "an atom of Mo moves 0.4 Å", "top, eV": 0.12}, {"from": "E", "to": "D", "in which": "an atom of Mo moves 1.67 Å and an atom of Mo moves 1.56 Å", "top, eV": 2.4}, {"from": "D", "to": "B", "in which": "an atom of Mo moves 1.29 Å and the guest moves 1.21 Å", "top, eV": 0.86}, {"from": "B", "to": "A", "in which": "an atom of Mo moves 2.44 Å and the guest moves 2.31 Å", "top, eV": 1.08}]}, "notes_on_the_results": {"doubts": ["With the quicker settings the perfect supercell distorts by itself, and gains 0.07 eV. Its defects may distort it differently, so their energies are uncertain by about that much."]}, "run_times": ["r²SCAN relaxation of the perfect supercell, in our DFT code (96 atoms): 48 s on 16 vCPUs (AMD EPYC).", "r²SCAN single points at the full cutoff, on the fine mesh with a search for lower electronic states, and on the coarse mesh, in our DFT code, 8 runs (96 to 97 atoms): 607 to 1,519 s each on 16 vCPUs (AMD EPYC, Intel Xeon).", "single points in PBEsol, RPBE, optB86b-vdW, in our DFT code, 2 runs (96 to 97 atoms): 63 to 684 s each on 8 vCPUs (AMD EPYC).", "relaxations of a reference crystal or molecule in each functional, in our DFT code, 8 runs (1 to 8 atoms): 6 to 66 s each on 8 vCPUs (AMD EPYC).", "a search for forms and paths with the learned potential PET-OMat-S 1.0, which only proposes structures (97 atoms): 2,118 s on 8 vCPUs (Intel Xeon).", "a stretch of the search for the lowest path, which is many r²SCAN relaxations and elastic bands, in our DFT code, 6 runs (97 atoms): 1,816 to 3,165 s each on 16 vCPUs (AMD EPYC).", "single points in HSE06, in our DFT code (97 atoms): 35 s on one H100."]}